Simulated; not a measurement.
{"series": "Ordered monolayers: R = benzyl; bare Ru(0001); 3.17 molecules per nm²", "what_changes": "the head", "about": "These values are gathered from the members' own records, and the series may have further members that aren't given here. A pair of members is compared in the methods that have both. The methods disagree on it if two put it in opposite orders, each by more than any stated margin, and it's otherwise too close to tell if one is within that margin. Signs are counted likewise. A percentage is null where the mean size is within the margin. Agreement between methods doesn't show that they're right.", "quantities": [{"quantity": "the energy of the equation, per molecule, in eV", "methods_and_checks": ["Plane-wave PAW DFT in VASP 6.6.1, at 0 K with no vibrations. rev-vdW-DF2 relaxed the structures, and r²SCAN+rVV10, optB88-vdW and BEEF-vdW are single points on those. These calculations missed our marks against measured monolayers, as their changes of work function are off by 69 to 87%, mostly too negative, and their energies are unchecked. A second, harder search of 55 random layers found a packing over 0.1 eV lower for 3 of them, by up to 0.3 eV (16%). It moved their changes of work function, which depend strongly on the packing, by about 0.14 eV (12%) on average, and by up to 1.6 eV."], "members": [{"member": "R–COOH → RCOO* + ½ H₂", "note": "A ring has leant over, and binds the metal through its own carbons, so its values are unlike an upright layer's, which in BEEF-vdW is often the lower.", "rev-vdW-DF2": -2.44, "r²SCAN+rVV10": -2.72, "optB88-vdW": -2.45, "BEEF-vdW": -1.39}, {"member": "R–PO(OH)₂ → RPO₃H* + ½ H₂", "note": "A ring has leant over, and binds the metal through its own carbons, so its values are unlike an upright layer's, which in BEEF-vdW is often the lower. A proton has passed between the cell's heads, which hold 0 and 2 acidic H, so the equation gives only their average form.", "rev-vdW-DF2": -2.79, "r²SCAN+rVV10": -3.16, "optB88-vdW": -2.8, "BEEF-vdW": -1.6}, {"member": "R–SH → RS* + ½ H₂", "note": "A ring has leant over, and binds the metal through its own carbons, so its values are unlike an upright layer's, which in BEEF-vdW is often the lower.", "rev-vdW-DF2": -3.19, "r²SCAN+rVV10": -3.44, "optB88-vdW": -3.04, "BEEF-vdW": -2.21}], "agreement": {"margin": 0.1, "all methods": {"on_each_member's_sign": {"agree": 3, "disagree": 0}, "on_each_pair's_order": {"agree": 3, "disagree": 0}}, "r²SCAN+rVV10 against rev-vdW-DF2": {"on_each_member's_sign": {"agree": 3, "disagree": 0}, "on_each_pair's_order": {"agree": 3, "disagree": 0}, "mean_difference": -0.3, "mean_absolute_difference_as_percent_of_the_mean_size": 10.7, "mean_absolute_difference_in_changes_between_members_as_percent_of_their_mean_size": 16.0}, "optB88-vdW against rev-vdW-DF2": {"on_each_member's_sign": {"agree": 3, "disagree": 0}, "on_each_pair's_order": {"agree": 3, "disagree": 0}, "mean_difference": 0.0433, "mean_absolute_difference_as_percent_of_the_mean_size": 2.0, "mean_absolute_difference_in_changes_between_members_as_percent_of_their_mean_size": 21.3}, "BEEF-vdW against rev-vdW-DF2": {"on_each_member's_sign": {"agree": 3, "disagree": 0}, "on_each_pair's_order": {"agree": 3, "disagree": 0}, "mean_difference": 1.07, "mean_absolute_difference_as_percent_of_the_mean_size": 38.2, "mean_absolute_difference_in_changes_between_members_as_percent_of_their_mean_size": 28.0}}}, {"quantity": "the change of work function, in eV", "methods_and_checks": ["Plane-wave PAW DFT in VASP 6.6.1, at 0 K with no vibrations. rev-vdW-DF2 relaxed the structures, and r²SCAN+rVV10, optB88-vdW and BEEF-vdW are single points on those. These calculations missed our marks against measured monolayers, as their changes of work function are off by 69 to 87%, mostly too negative, and their energies are unchecked. A second, harder search of 55 random layers found a packing over 0.1 eV lower for 3 of them, by up to 0.3 eV (16%). It moved their changes of work function, which depend strongly on the packing, by about 0.14 eV (12%) on average, and by up to 1.6 eV."], "members": [{"member": "R–COOH → RCOO* + ½ H₂", "note": "A ring has leant over, and binds the metal through its own carbons, so its values are unlike an upright layer's, which in BEEF-vdW is often the lower.", "rev-vdW-DF2": -1.45, "r²SCAN+rVV10": -1.44, "optB88-vdW": -1.4, "BEEF-vdW": -1.26}, {"member": "R–PO(OH)₂ → RPO₃H* + ½ H₂", "note": "A ring has leant over, and binds the metal through its own carbons, so its values are unlike an upright layer's, which in BEEF-vdW is often the lower. A proton has passed between the cell's heads, which hold 0 and 2 acidic H, so the equation gives only their average form.", "rev-vdW-DF2": -2.01, "r²SCAN+rVV10": -1.98, "optB88-vdW": -1.96, "BEEF-vdW": -1.8}, {"member": "R–SH → RS* + ½ H₂", "note": "A ring has leant over, and binds the metal through its own carbons, so its values are unlike an upright layer's, which in BEEF-vdW is often the lower.", "rev-vdW-DF2": -1.86, "r²SCAN+rVV10": -1.86, "optB88-vdW": -1.82, "BEEF-vdW": -1.66}], "agreement": {"margin": 0.3, "all methods": {"on_each_member's_sign": {"agree": 3, "disagree": 0}, "on_each_pair's_order": {"agree": 2, "disagree": 0, "too_close_to_tell": 1}}, "r²SCAN+rVV10 against rev-vdW-DF2": {"on_each_member's_sign": {"agree": 3, "disagree": 0}, "on_each_pair's_order": {"agree": 2, "disagree": 0, "too_close_to_tell": 1}, "mean_difference": 0.0133, "mean_absolute_difference_as_percent_of_the_mean_size": 0.8, "mean_absolute_difference_in_changes_between_members_as_percent_of_their_mean_size": 5.4}, "optB88-vdW against rev-vdW-DF2": {"on_each_member's_sign": {"agree": 3, "disagree": 0}, "on_each_pair's_order": {"agree": 2, "disagree": 0, "too_close_to_tell": 1}, "mean_difference": 0.0467, "mean_absolute_difference_as_percent_of_the_mean_size": 2.6, "mean_absolute_difference_in_changes_between_members_as_percent_of_their_mean_size": 1.8}, "BEEF-vdW against rev-vdW-DF2": {"on_each_member's_sign": {"agree": 3, "disagree": 0}, "on_each_pair's_order": {"agree": 2, "disagree": 0, "too_close_to_tell": 1}, "mean_difference": 0.2, "mean_absolute_difference_as_percent_of_the_mean_size": 11.3, "mean_absolute_difference_in_changes_between_members_as_percent_of_their_mean_size": 3.6}}}]}